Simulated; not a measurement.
{"formula": "Hf2(AsO4)2(SO4)", "space_group": "Cc", "property": "surface energy and band edges", "of": {"face": "(1 1 -1)", "terminations": ["O (out of 3 O), with O at 0.11 Å beneath it as cut", "2 O (out of 3 O), with As2O3 at 1.37 Å beneath it as cut"]}, "method": {"name": "r²SCAN on a slab", "program": "dft"}, "notes": ["The cut shares one plane's atoms unevenly between the two sides, and a face that ends in a whole plane can have very different values.", "The cut breaks 4.7 Hf–O (2.00 to 2.16 Å) bonds per nm², for the two new faces together.", "The slab's two sides differ, so its energy and stress are their means, and any pair of numbers is in the order of the terminations.", "The slab is bare and stoichiometric. A learned potential (PET-OMat) chose its cut.", "The values leave out spin–orbit coupling.", "The remaining notes are on the crystal's structure and ground state.", "The gap in r²SCAN is typically 20 to 30% too narrow, by our tests."], "caution": "Some of these results are doubtful; see the notes after them.", "values": {"mean_surface_energy_J_per_m2": null, "ionisation_energy_eV": null, "electron_affinity_eV": null}, "structure": {"cell": {"a": 15.705, "b": 9.029, "c": 9.437, "beta": 124.31}, "sites": [["Hf", "4a", 0, 0.2501, 0], ["Hf", "4a", 0.2172, 0.2498, 0.6451], ["As", "4a", 0.1126, 0.037, 0.8248], ["As", "4a", 0.4696, 0.1077, 0.8232], ["S", "4a", 0.248, 0.3883, 0.3173], ["O", "4a", 0.039, 0.0668, 0.1501], ["O", "4a", 0.0359, 0.1429, 0.8518], ["O", "4a", 0.0721, 0.3274, 0.5059], ["O", "4a", 0.1608, 0.3192, 0.1597], ["O", "4a", 0.1929, 0.1435, 0.8051], ["O", "4a", 0.1862, 0.072, 0.4962], ["O", "4a", 0.2365, 0.3737, 0.4604], ["O", "4a", 0.2557, 0.4541, 0.7874], ["O", "4a", 0.3435, 0.3135, 0.3593], ["O", "4a", 0.369, 0.2072, 0.7838], ["O", "4a", 0.4558, 0.0724, 0.3436], ["O", "4a", 0.4836, 0.1273, 0.6616]], "relaxed_in": "r²SCAN", "starting_structure": "a guess, made by putting other elements into another crystal's structure, and relaxing or resizing it with learned potentials", "slab": {"atoms": 102, "thickness_A": 19.6, "surface_cell": {"a": 9.06, "b": 9.36, "gamma": 89.7}}}, "ground_state": {"method": "r²SCAN", "program": "dft", "energy_above_hull_meV_per_atom": 0, "magnetic_order": "none"}, "notes_on_the_results": {"notes": ["As cut, the slab has an electric field inside, from a polar cut or from charge that passes between its sides, and it wasn't relaxed. Another termination of this face needn't have one. Such a field tilts a slab's levels, and makes its energy depend on its thickness. So its figures are unreliable, and none is given as a value."], "on_the_method": {"known_error": "None applies, since it gives no value."}}, "run_times": {"this_property": ["The learned potential PET-OMat, first guess at the structure, which DFT may not use (34 atoms): 16 s on 4 vCPUs (Intel Xeon).", "The learned potential PET-OMat, screening and relaxations of candidate slabs, 7 runs: from 2.4 min (at most 128 atoms, 1 face) to 17 min (at most 128 atoms, 13 faces) on 16 vCPUs, summing to 46 min.", "r²SCAN single point, 22 runs: from 20 s (34 atoms, 36 k-points) to 21 min (170 atoms, 24 k-points, cell with vacuum) on 16 vCPUs, summing to 90 min.", "r²SCAN relaxation in a fixed cell, 4 runs (4 k-points, cell with vacuum): from 3.0 min (102 atoms, 11 steps) to 13 min (170 atoms, 15 steps) on 16 vCPUs (Intel Xeon), summing to 25 min.", "r²SCAN single point with band energies, 2 runs (170 atoms, 6 k-points, bands at 14 k-points, cell with vacuum): 9.7 to 11 min each on 16 vCPUs (Intel Xeon).", "r²SCAN single point with band energies, 2 runs (34 atoms, bands at 1 k-point): 36 s (2×2×2 k-mesh) and 56 s (16 k-points) on 4 vCPUs (Intel Xeon).", "HSE06 single point with band energies (34 atoms, 2×2×2 k-mesh, bands at 2 k-points): 39 s on 16 vCPUs (AMD EPYC).", "HSE06 single point (102 atoms, 2 k-points, cell with vacuum): 3.6 min on 16 vCPUs (Intel Xeon).", "Together these used 50 vCPU-hours.", "These runs were for 7 cuts of its faces together."]}}